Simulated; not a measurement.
{"series": "Guests on sites of Ge at the coherent twin boundary on (1 1 1) in diamond-cubic Ge", "what_changes": "the guest", "about": "These values are gathered from the members' own records, and the series may have further members that aren't given here. A pair of members is compared in the methods that have both. The methods disagree on it if two put it in opposite orders, each by more than any stated margin, and it's otherwise too close to tell if one is within that margin. Signs are counted likewise. A percentage is null where the mean size is within the margin. Agreement between methods doesn't show that they're right.", "quantities": [{"quantity": "the segregation energy on the site nearest the fault's middle, in eV", "methods_and_checks": ["Each energy is against a site far from the fault, and is negative where the fault binds the guest. r²SCAN relaxed a member in VASP 6.6.1, with plane waves and PAW, and any other functional is a single point on that structure, scaled to its own volume but for HSE06, which had one k-point and adds r²SCAN's change from that to its mesh. No segregation energy has been checked against a measurement. Any checks and tests that are quoted were made in another program, our DFT code, on like cells. On 33 cases in semiconductors, the two programs' segregation energies differed on average by 0.005 eV (2%) in r²SCAN and 0.004 (2%) in HSE06, and at most by 0.04 of 1.5 eV."], "members": [{"member": "B on a site of Ge, at a charge of −1", "r2SCAN": 0.072, "HSE06": 0.064, "PBEsol": 0.066}, {"member": "B on a site of Ge, neutral, with its carrier, as in a heavily doped crystal", "note": "In HSE06 a structure had a closed gap at its one k-point.", "r2SCAN": 0.062, "HSE06": 0.052, "PBEsol": 0.057}, {"member": "C on a site of Ge, neutral", "r2SCAN": 0.042, "HSE06": 0.033, "PBEsol": 0.028}, {"member": "N on a site of Ge, at a charge of +1", "r2SCAN": -0.017, "HSE06": -0.024, "PBEsol": -0.042}, {"member": "N on a site of Ge, neutral, with its carrier, as in a heavily doped crystal", "note": "In HSE06 a structure had a closed gap at its one k-point.", "r2SCAN": -0.011, "HSE06": -0.019, "PBEsol": -0.031}, {"member": "Al on a site of Ge, at a charge of −1", "r2SCAN": 0.006, "HSE06": 0.005, "PBEsol": 0.008}, {"member": "Al on a site of Ge, neutral, with its carrier, as in a heavily doped crystal", "note": "In HSE06 a structure had a closed gap at its one k-point.", "r2SCAN": -0.009, "HSE06": -0.012, "PBEsol": -0.004}, {"member": "Si on a site of Ge, neutral", "r2SCAN": 0.01, "HSE06": 0.01, "PBEsol": 0.009}, {"member": "P on a site of Ge, at a charge of +1", "r2SCAN": -0.018, "HSE06": -0.016, "PBEsol": -0.024}, {"member": "P on a site of Ge, neutral, with its carrier, as in a heavily doped crystal", "note": "In HSE06 a structure had a closed gap at its one k-point.", "r2SCAN": -0.029, "HSE06": -0.031, "PBEsol": -0.029}, {"member": "S on a site of Ge, neutral", "note": "The lowest form found isn't the same at every site, so a lower one may have been missed at some. Every method takes the structures that r²SCAN prefers. At one or more sites, PBEsol probably prefers another form, so from its own lowest structures its energies would differ.", "r2SCAN": -0.19, "HSE06": -0.176, "PBEsol": -0.178}, {"member": "Ti on a site of Ge, neutral", "r2SCAN": -0.11, "HSE06": -0.093, "PBEsol": -0.131}, {"member": "V on a site of Ge, at a charge of +1", "note": "At some sites the cell has almost no gap, so a level is partly filled, and the guest needn't have the cell's charge.", "r2SCAN": 0.011, "HSE06": 0.0, "PBEsol": 0.013}, {"member": "Ga on a site of Ge, at a charge of −1", "r2SCAN": 0.014, "HSE06": 0.01, "PBEsol": 0.017}, {"member": "Ga on a site of Ge, neutral, with its carrier, as in a heavily doped crystal", "note": "In HSE06 a structure had a closed gap at its one k-point.", "r2SCAN": -0.002, "HSE06": -0.008, "PBEsol": 0.004}, {"member": "As on a site of Ge, at a charge of +1", "r2SCAN": -0.031, "HSE06": -0.026, "PBEsol": -0.035}, {"member": "As on a site of Ge, neutral, with its carrier, as in a heavily doped crystal", "note": "In HSE06 a structure had a closed gap at its one k-point.", "r2SCAN": -0.04, "HSE06": -0.037, "PBEsol": -0.038}, {"member": "Se on a site of Ge, neutral", "r2SCAN": -0.099, "HSE06": -0.091, "PBEsol": -0.096}, {"member": "Zr on a site of Ge, neutral", "note": "The lowest form found isn't the same at every site, so a lower one may have been missed at some. Every method takes the structures that r²SCAN prefers. At one or more sites, PBEsol probably prefers another form, so from its own lowest structures its energies would differ.", "r2SCAN": -0.094, "HSE06": -0.095, "PBEsol": 0.146}, {"member": "In on a site of Ge, at a charge of −1", "r2SCAN": -0.025, "HSE06": -0.024, "PBEsol": -0.016}, {"member": "In on a site of Ge, neutral, with its carrier, as in a heavily doped crystal", "note": "In HSE06 a structure had a closed gap at its one k-point.", "r2SCAN": -0.043, "HSE06": -0.045, "PBEsol": -0.032}, {"member": "Sn on a site of Ge, neutral", "r2SCAN": -0.032, "HSE06": -0.029, "PBEsol": -0.027}, {"member": "Sb on a site of Ge, at a charge of +1", "r2SCAN": -0.054, "HSE06": -0.046, "PBEsol": -0.053}, {"member": "Sb on a site of Ge, neutral, with its carrier, as in a heavily doped crystal", "note": "In HSE06 a structure had a closed gap at its one k-point.", "r2SCAN": -0.057, "HSE06": -0.053, "PBEsol": -0.052}, {"member": "Te on a site of Ge, neutral", "note": "The two farthest sites differ by 0.039 eV, or 14% of the largest energy near the fault, so the reference is that uncertain. At some sites the cell has almost no gap, so a level is partly filled, and the guest needn't have the cell's charge. The lowest form found isn't the same at every site, so a lower one may have been missed at some.", "r2SCAN": -0.121, "HSE06": -0.114, "PBEsol": -0.112}, {"member": "Hf on a site of Ge, neutral", "r2SCAN": -0.136, "HSE06": -0.119, "PBEsol": -0.153}, {"member": "Tl on a site of Ge, at a charge of −1", "r2SCAN": -0.034, "HSE06": -0.031, "PBEsol": -0.024}, {"member": "Pb on a site of Ge, neutral", "r2SCAN": -0.048, "HSE06": -0.043, "PBEsol": -0.042}, {"member": "Bi on a site of Ge, at a charge of +1", "r2SCAN": -0.073, "HSE06": -0.063, "PBEsol": -0.071}, {"member": "Bi on a site of Ge, neutral, with its carrier, as in a heavily doped crystal", "note": "In HSE06 a structure had a closed gap at its one k-point.", "r2SCAN": -0.077, "HSE06": -0.069, "PBEsol": -0.072}], "agreement": {"margin": 0.01, "all methods": {"on_each_member's_sign": {"agree": 23, "disagree": 1, "too_close_to_tell": 6}, "on_each_pair's_order": {"agree": 335, "disagree": 29, "too_close_to_tell": 71}}, "HSE06 against r2SCAN": {"on_each_member's_sign": {"agree": 24, "disagree": 0, "too_close_to_tell": 6}, "on_each_pair's_order": {"agree": 377, "disagree": 0, "too_close_to_tell": 58}, "mean_difference": 0.00143, "mean_absolute_difference_as_percent_of_the_mean_size": 11.9, "mean_absolute_difference_in_changes_between_members_as_percent_of_their_mean_size": 13.6}, "PBEsol against r2SCAN": {"on_each_member's_sign": {"agree": 25, "disagree": 1, "too_close_to_tell": 4}, "on_each_pair's_order": {"agree": 344, "disagree": 29, "too_close_to_tell": 62}, "mean_difference": 0.0073, "mean_absolute_difference_as_percent_of_the_mean_size": 29.2, "mean_absolute_difference_in_changes_between_members_as_percent_of_their_mean_size": 40.2}}}, {"quantity": "the segregation energy on the next site, 2.1 Å from the fault's middle, in eV", "methods_and_checks": ["Each energy is against a site far from the fault, and is negative where the fault binds the guest. r²SCAN relaxed a member in VASP 6.6.1, with plane waves and PAW, and any other functional is a single point on that structure, scaled to its own volume but for HSE06, which had one k-point and adds r²SCAN's change from that to its mesh. No segregation energy has been checked against a measurement. Any checks and tests that are quoted were made in another program, our DFT code, on like cells. On 33 cases in semiconductors, the two programs' segregation energies differed on average by 0.005 eV (2%) in r²SCAN and 0.004 (2%) in HSE06, and at most by 0.04 of 1.5 eV."], "members": [{"member": "B on a site of Ge, at a charge of −1", "r2SCAN": 0.019, "HSE06": 0.016, "PBEsol": 0.015}, {"member": "B on a site of Ge, neutral, with its carrier, as in a heavily doped crystal", "note": "In HSE06 a structure had a closed gap at its one k-point.", "r2SCAN": 0.012, "HSE06": 0.008, "PBEsol": 0.01}, {"member": "C on a site of Ge, neutral", "r2SCAN": -0.012, "HSE06": -0.014, "PBEsol": -0.016}, {"member": "N on a site of Ge, at a charge of +1", "r2SCAN": -0.033, "HSE06": -0.036, "PBEsol": -0.042}, {"member": "N on a site of Ge, neutral, with its carrier, as in a heavily doped crystal", "note": "In HSE06 a structure had a closed gap at its one k-point.", "r2SCAN": -0.053, "HSE06": -0.055, "PBEsol": -0.055}, {"member": "Al on a site of Ge, at a charge of −1", "r2SCAN": 0.007, "HSE06": 0.006, "PBEsol": 0.007}, {"member": "Al on a site of Ge, neutral, with its carrier, as in a heavily doped crystal", "note": "In HSE06 a structure had a closed gap at its one k-point.", "r2SCAN": -0.007, "HSE06": -0.01, "PBEsol": -0.005}, {"member": "Si on a site of Ge, neutral", "r2SCAN": -0.006, "HSE06": -0.005, "PBEsol": -0.007}, {"member": "P on a site of Ge, at a charge of +1", "r2SCAN": -0.022, "HSE06": -0.019, "PBEsol": -0.025}, {"member": "P on a site of Ge, neutral, with its carrier, as in a heavily doped crystal", "note": "In HSE06 a structure had a closed gap at its one k-point.", "r2SCAN": -0.035, "HSE06": -0.037, "PBEsol": -0.029}, {"member": "S on a site of Ge, neutral", "note": "The lowest form found isn't the same at every site, so a lower one may have been missed at some. Every method takes the structures that r²SCAN prefers. At one or more sites, PBEsol probably prefers another form, so from its own lowest structures its energies would differ.", "r2SCAN": -0.139, "HSE06": -0.01, "PBEsol": -0.22}, {"member": "Ti on a site of Ge, neutral", "r2SCAN": -0.061, "HSE06": -0.051, "PBEsol": -0.067}, {"member": "V on a site of Ge, at a charge of +1", "note": "At some sites the cell has almost no gap, so a level is partly filled, and the guest needn't have the cell's charge.", "r2SCAN": -0.016, "HSE06": -0.02, "PBEsol": -0.017}, {"member": "Ga on a site of Ge, at a charge of −1", "r2SCAN": 0.018, "HSE06": 0.016, "PBEsol": 0.019}, {"member": "Ga on a site of Ge, neutral, with its carrier, as in a heavily doped crystal", "note": "In HSE06 a structure had a closed gap at its one k-point.", "r2SCAN": 0.002, "HSE06": -0.002, "PBEsol": 0.006}, {"member": "As on a site of Ge, at a charge of +1", "r2SCAN": -0.015, "HSE06": -0.013, "PBEsol": -0.017}, {"member": "As on a site of Ge, neutral, with its carrier, as in a heavily doped crystal", "note": "In HSE06 a structure had a closed gap at its one k-point.", "r2SCAN": -0.036, "HSE06": -0.04, "PBEsol": -0.025}, {"member": "Se on a site of Ge, neutral", "r2SCAN": -0.195, "HSE06": -0.195, "PBEsol": -0.17}, {"member": "Zr on a site of Ge, neutral", "note": "The lowest form found isn't the same at every site, so a lower one may have been missed at some. Every method takes the structures that r²SCAN prefers. At one or more sites, PBEsol probably prefers another form, so from its own lowest structures its energies would differ.", "r2SCAN": -0.461, "HSE06": -0.462, "PBEsol": -0.492}, {"member": "In on a site of Ge, at a charge of −1", "r2SCAN": 0.0, "HSE06": 0.001, "PBEsol": 0.005}, {"member": "In on a site of Ge, neutral, with its carrier, as in a heavily doped crystal", "note": "In HSE06 a structure had a closed gap at its one k-point.", "r2SCAN": -0.021, "HSE06": -0.024, "PBEsol": -0.014}, {"member": "Sn on a site of Ge, neutral", "r2SCAN": -0.013, "HSE06": -0.012, "PBEsol": -0.012}, {"member": "Sb on a site of Ge, at a charge of +1", "r2SCAN": -0.026, "HSE06": -0.023, "PBEsol": -0.028}, {"member": "Sb on a site of Ge, neutral, with its carrier, as in a heavily doped crystal", "note": "In HSE06 a structure had a closed gap at its one k-point.", "r2SCAN": -0.034, "HSE06": -0.035, "PBEsol": -0.029}, {"member": "Te on a site of Ge, neutral", "note": "The two farthest sites differ by 0.039 eV, or 14% of the largest energy near the fault, so the reference is that uncertain. At some sites the cell has almost no gap, so a level is partly filled, and the guest needn't have the cell's charge. The lowest form found isn't the same at every site, so a lower one may have been missed at some.", "r2SCAN": -0.271, "HSE06": -0.402, "PBEsol": -0.195}, {"member": "Hf on a site of Ge, neutral", "r2SCAN": -0.081, "HSE06": -0.071, "PBEsol": -0.084}, {"member": "Tl on a site of Ge, at a charge of −1", "r2SCAN": 0.006, "HSE06": 0.007, "PBEsol": 0.012}, {"member": "Pb on a site of Ge, neutral", "r2SCAN": -0.009, "HSE06": -0.007, "PBEsol": -0.006}, {"member": "Bi on a site of Ge, at a charge of +1", "r2SCAN": -0.02, "HSE06": -0.017, "PBEsol": -0.02}, {"member": "Bi on a site of Ge, neutral, with its carrier, as in a heavily doped crystal", "note": "In HSE06 a structure had a closed gap at its one k-point.", "r2SCAN": -0.057, "HSE06": -0.06, "PBEsol": -0.035}], "agreement": {"margin": 0.01, "all methods": {"on_each_member's_sign": {"agree": 21, "disagree": 0, "too_close_to_tell": 9}, "on_each_pair's_order": {"agree": 311, "disagree": 12, "too_close_to_tell": 112}}, "HSE06 against r2SCAN": {"on_each_member's_sign": {"agree": 21, "disagree": 0, "too_close_to_tell": 9}, "on_each_pair's_order": {"agree": 333, "disagree": 10, "too_close_to_tell": 92}, "mean_difference": -0.000233, "mean_absolute_difference_as_percent_of_the_mean_size": 20.1, "mean_absolute_difference_in_changes_between_members_as_percent_of_their_mean_size": 25.0}, "PBEsol against r2SCAN": {"on_each_member's_sign": {"agree": 22, "disagree": 0, "too_close_to_tell": 8}, "on_each_pair's_order": {"agree": 339, "disagree": 2, "too_close_to_tell": 94}, "mean_difference": 0.000767, "mean_absolute_difference_as_percent_of_the_mean_size": 19.3, "mean_absolute_difference_in_changes_between_members_as_percent_of_their_mean_size": 22.7}}}]}